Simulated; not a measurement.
{"title": "Ordered monolayers of R–PO(OH)₂ (R = phenyl) on bare NiAl(110)", "method": "Plane-wave PAW DFT in VASP 6.6.1, at 0 K with no vibrations. rev-vdW-DF2 relaxed the structures, and r²SCAN+rVV10, optB88-vdW and BEEF-vdW are single points on those. The three vdW-DFs use VASP's recommended PAW datasets at 500 eV, and r²SCAN+rVV10 harder ones at 600 eV. The single points have real-space projectors, a dipole correction and on a metal a finer mesh of k-points than the relaxations. Smearing is Gaussian, of 0.15 eV on a metal and otherwise 0.03, and energies are extrapolated to none. At each density, rigid molecules with extended chains were packed from random starts, the learned potential PET-MAD-S with D3 relaxed and varied the best of those, and DFT relaxed the lowest few. The free molecule is the lowest of up to four conformers, with its chain extended. A further search started with a ring lying flat on the face, and kept only layers whose every molecule is bound to it.", "known_errors": "This kind of calculation missed our marks against measured monolayers, each of which was compared at its measured density, or else at the one with the lowest energy per molecule. For 33 layers the change of work function was off by 0.5 to 0.6 eV (69 to 87%, by the functional), mostly too negative, which is about as poor as guessing one value. Only 8 of those were measured from a clean face, and there rev-vdW-DF2 was off by 0.4 eV (56%). The tilts of 22 were off by 23° (109%), mostly too large. The thicknesses of 13 were off by 18%, and the densities of 18 by 19%, both mostly too small. The energies are unchecked. A second, harder search of 55 random layers found a packing over 0.1 eV lower for 3 of them, by up to 0.3 eV (16%). It moved their changes of work function, which depend strongly on the packing, by about 0.14 eV (12%) on average, and by up to 1.6 eV. Finer k-points moved 16 layers' energies by at most 0.02 eV (0.3% on average). The layer is a perfect crystal with at most three molecules in its cell, on a flat face. So small a cell can space the heads unevenly, which overstates a layer's crowding. A real layer has disordered chains, domains and pinholes, and may rebuild the face, as thiolates do on Cu, Ag and Au by binding adatoms. The search started from the stated form of the head, with acidic protons free to move, so another form may be lower. No barrier to forming the layer, or to its falling apart, was calculated. The energies leave out the entropy that a gas loses on binding, and any solvent, so they don't by themselves say which density forms. ", "face": {"name": "bare NiAl(110)", "made": "The slab was cut from the bulk crystal, with 4 atomic layers. The lowest 2 are held at the bulk's places. It keeps the lattice constants of r²SCAN+rVV10, and was relaxed again in each layer's own cell."}, "molecule": {"formula": "C₆H₇O₃P", "smiles": "OP(=O)(O)c1ccccc1", "R": "phenyl"}, "equation": "R–PO(OH)₂ → RPO₃* + H₂", "notation": "* marks what is on the face, and a negative energy is downhill from the clean face and the gas. A tilt is from the face's normal, and the thickness runs from the clean face's highest atom to each molecule's highest, both other than H, and is averaged over the cell's molecules. The change of work function is that of the vacuum level over the face, against that under the slab.", "layers": [{"molecules_per_nm²": 4.33, "area_per_molecule_Å²": 23.1, "molecules_in_the_cell": 2, "k_points": "7×5", "energy_per_area_in_rev-vdW-DF2_eV_per_nm²": -11.0, "work_function_of_the_clean_slab_eV": {"rev-vdW-DF2": 4.92, "r²SCAN+rVV10": 4.86, "optB88-vdW": 4.88, "BEEF-vdW": 4.89}, "tilt_of_each_tail_degrees": [10, 10], "thickness_Å": 6.8, "each_molecule's_bonds_to_the_face_Å": ["O–Al 1.88, O–Al 1.90, O–Al 1.95, O–Ni 2.11", "O–Al 1.88, O–Al 1.90, O–Al 1.96, O–Ni 2.14"], "packings_relaxed_with_the_potential": 80, "DFT's_other_packings_above_it_eV_per_molecule": [0.02, 0.02]}, {"molecules_per_nm²": 3.46, "area_per_molecule_Å²": 28.9, "molecules_in_the_cell": 2, "k_points": "4×8", "energy_per_area_in_rev-vdW-DF2_eV_per_nm²": -10.7, "change_of_work_function_eV": {"rev-vdW-DF2": -1.85, "r²SCAN+rVV10": -1.96, "optB88-vdW": -1.82, "BEEF-vdW": -1.76}, "work_function_of_the_clean_slab_eV": {"rev-vdW-DF2": 4.91, "r²SCAN+rVV10": 4.88, "optB88-vdW": 4.89, "BEEF-vdW": 4.91}, "tilt_of_each_tail_degrees": [19, 34], "thickness_Å": 6.6, "each_molecule's_bonds_to_the_face_Å": ["O–Al 1.81, O–Al 1.82, O–Al 1.88", "O–Al 1.86, O–Al 1.88, O–Al 2.00, O–Al 2.00, O–Ni 2.14"], "packings_relaxed_with_the_potential": 80, "DFT's_other_packings_above_it_eV_per_molecule": [0.26], "doubts": ["Some of these results are doubtful; see the notes after them."], "notes_on_the_results": {"doubts": ["The molecules have pulled 1 Al a cell out of the face, so they may go on to etch it."]}}], "between_the_densities": {"molecules_per_nm²_with_the_lowest_energy_per_molecule": {"rev-vdW-DF2": 3.46, "r²SCAN+rVV10": 3.46, "optB88-vdW": 3.46, "BEEF-vdW": 3.46}, "one_density_is_within_0.05_eV_of_the_lowest_in_every_method": true, "note": "An added molecule's energy is a small difference between two layers, which magnifies their errors several times."}, "structure_of_one_layer": {"molecules_per_nm²": 4.33, "cell_Å": [[5.715, 0.0, 0.0], [0.0, 8.082, 0.0], [0.0, 0.0, 30.0]], "atoms_Å": ["Ni 2.86 6.06 1.00 held", "Al 4.29 0.00 1.00 held", "Ni 2.86 0.00 3.02 held", "Al 4.29 2.02 3.02 held", "Ni 2.79 2.02 5.18", "Al 4.30 4.00 5.03", "Ni 2.81 4.06 6.84", "Al 4.27 5.94 7.62", "Ni 2.86 2.02 1.00 held", "Al 4.29 4.04 1.00 held", "Ni 2.86 4.04 3.02 held", "Al 4.29 6.06 3.02 held", "Ni 2.90 6.05 5.16", "Al 4.28 0.02 4.95", "Ni 2.96 -0.01 6.85", "Al 4.24 2.03 7.18", "Ni 0.00 6.06 1.00 held", "Al 1.43 0.00 1.00 held", "Ni 0.00 0.00 3.02 held", "Al 1.43 2.02 3.02 held", "Ni 0.05 2.01 5.15", "Al 1.43 4.06 4.95", "Ni 0.11 4.04 6.85", "Al 1.38 6.08 7.21", "Ni 0.00 2.02 1.00 held", "Al 1.43 4.04 1.00 held", "Ni 0.00 4.04 3.02 held", "Al 1.43 6.06 3.02 held", "Ni -0.07 6.06 5.19", "Al 1.44 -0.04 5.03", "Ni -0.05 0.01 6.84", "Al 1.41 1.88 7.64", "O 4.51 4.93 9.22", "P 5.10 3.53 9.49", "O 6.47 3.36 8.74", "O 4.17 2.38 9.03", "C 5.40 3.39 11.24", "C 6.54 4.01 11.78", "C 6.77 3.94 13.16", "C 5.87 3.26 13.98", "C 4.74 2.64 13.44", "C 4.50 2.70 12.07", "H 7.24 4.54 11.13", "H 7.66 4.42 13.58", "H 6.06 3.20 15.06", "H 4.05 2.10 14.08", "H 3.62 2.21 11.63", "O 1.65 0.90 9.25", "P 2.26 -0.49 9.52", "O 3.63 -0.68 8.77", "O 1.34 -1.65 9.06", "C 2.55 -0.60 11.28", "C 3.69 -1.27 11.76", "C 3.89 -1.37 13.14", "C 2.97 -0.81 14.03", "C 1.85 -0.14 13.55", "C 1.63 -0.03 12.17", "H 4.40 -1.70 11.06", "H 4.78 -1.89 13.51", "H 3.14 -0.89 15.11", "H 1.13 0.31 14.24", "H 0.76 0.51 11.79"]}, "run_times": ["rev-vdW-DF2 relaxation of a molecule in VASP, with the learned potential PET-MAD-S choosing the steps, 2 runs (17 atoms): 363 to 450 s each on 32 vCPUs (AMD EPYC, Intel Xeon).", "single points of a molecule in VASP, in rev-vdW-DF2, optB88-vdW, BEEF-vdW (17 atoms): 207 s on 32 vCPUs (Intel Xeon).", "single points of a molecule in VASP, in r²SCAN+rVV10 (17 atoms): 248 s on 32 vCPUs (AMD EPYC).", "rev-vdW-DF2 relaxation of a molecule in VASP, with the learned potential PET-MAD-S choosing the steps (2 atoms): 160 s on 8 vCPUs (AMD EPYC).", "single points of a molecule in VASP, in rev-vdW-DF2, optB88-vdW, BEEF-vdW (2 atoms): 206 s on 8 vCPUs (AMD EPYC).", "single points of a molecule in VASP, in r²SCAN+rVV10 (2 atoms): 183 s on 8 vCPUs (AMD EPYC).", "search over packings with the learned potential PET-MAD-S and D3, 5 runs (62 to 70 atoms): 190 to 654 s each on 32 vCPUs (AMD EPYC, Intel Xeon).", "rev-vdW-DF2 relaxation in VASP, with the learned potential PET-MAD-S choosing the steps, 5 runs (62 to 70 atoms): 900 to 4,966 s each on 32 vCPUs (AMD EPYC, Intel Xeon).", "rev-vdW-DF2 relaxation in VASP, with the learned potential PET-MAD-S choosing the steps, 4 runs (32 to 40 atoms): 801 to 2,053 s each on 16 vCPUs (AMD EPYC, Intel Xeon).", "single points in VASP, in rev-vdW-DF2, optB88-vdW, BEEF-vdW, 2 runs (62 to 70 atoms): 1,866 to 2,143 s each on 32 vCPUs (AMD EPYC).", "single points in VASP, in r²SCAN+rVV10, 4 runs (32 to 70 atoms): 5,790 to 6,844 s each on 32 vCPUs (AMD EPYC, Intel Xeon).", "single points in VASP, in rev-vdW-DF2, with spin, 2 runs (62 to 70 atoms): 620 to 721 s each on 32 vCPUs (AMD EPYC, Intel Xeon).", "single points in VASP, in rev-vdW-DF2, optB88-vdW, BEEF-vdW, 2 runs (32 to 40 atoms): 1,207 to 2,583 s each on 16 vCPUs (AMD EPYC, Intel Xeon)."]}